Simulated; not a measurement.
{"series": "Diffusion of W in place of Si, with one Si vacancy, along grain boundaries of NiSi (MnP type)", "what_changes": "the boundary", "about": "These values are gathered from the members' own records, and the series may have further members that aren't given here. A pair of members is compared in the methods that have both. The methods disagree on it if two put it in opposite orders, each by more than any stated margin, and it's otherwise too close to tell if one is within that margin. Signs are counted likewise. A percentage is null where the mean size is within the margin. Agreement between methods doesn't show that they're right.", "quantities": [{"quantity": "migration barrier in the easiest direction, in eV", "methods_and_checks": ["r²SCAN forms and saddles in the DFT code, from a learned potential's search, with the other methods as single points on those structures, scaled to their own lattices. They're at 0 K, with one defect in a small periodic cell. Each migration barrier counts from the lowest state in its own cell, so a boundary that binds the mover can have a higher one than the crystal and still carry more. A migration barrier leaves out the cost of forming the defect. Antisites weren't sought beside a guest, while one of the host's own defects stands for any small group that was found with that atom less or more. Too few measurements could be compared to pass or fail our migration barriers in conducting compounds. The mean error of r²SCAN was 1.56 eV for 3 loosely measured activation energies of guests in films of TiN (205% of their size, with all of ours too high). Such measurements disagree widely, and a film may have open gaps between its grains."], "members": [{"member": "(011) twin boundary", "note": "For W in place of Si, with one Si vacancy, at the boundary: its route along [100] passes a form with an atom on another element's site, and such routes weren't sought systematically.", "r²SCAN": 1.76, "PBEsol": 1.87, "RPBE": 1.6}, {"member": "(101) twin boundary", "note": "For W in place of Si, with one Si vacancy, at the boundary: its route along [010] passes a form with an atom on another element's site, and such routes weren't sought systematically.", "r²SCAN": 1.59, "PBEsol": 1.62, "RPBE": 1.33}, {"member": "(110) twin boundary", "note": "For W in place of Si, with one Si vacancy, at the boundary: its route along [001] passes a form with an atom on another element's site, and such routes weren't sought systematically. For W in place of Si, with one Si vacancy, at the boundary: its highest hop along [001] moves 3 atoms at once, by 7.3 Å in all, in a cell only 8.3 Å wide, so its barrier may depend on that width.", "r²SCAN": 1.58, "PBEsol": 1.59, "RPBE": 1.42}], "agreement": {"margin": 0.05, "all methods": {"on_each_member's_sign": {"agree": 3, "disagree": 0}, "on_each_pair's_order": {"agree": 2, "disagree": 0, "too_close_to_tell": 1}}, "PBEsol against r²SCAN": {"on_each_member's_sign": {"agree": 3, "disagree": 0}, "on_each_pair's_order": {"agree": 2, "disagree": 0, "too_close_to_tell": 1}, "mean_difference": 0.05, "mean_absolute_difference_as_percent_of_the_mean_size": 3.0, "mean_absolute_difference_in_changes_between_members_as_percent_of_their_mean_size": 55.6}, "RPBE against r²SCAN": {"on_each_member's_sign": {"agree": 3, "disagree": 0}, "on_each_pair's_order": {"agree": 2, "disagree": 0, "too_close_to_tell": 1}, "mean_difference": -0.193, "mean_absolute_difference_as_percent_of_the_mean_size": 11.8, "mean_absolute_difference_in_changes_between_members_as_percent_of_their_mean_size": 55.6}}}, {"quantity": "segregation energy of the lowest state, in eV (negative where it's bound)", "methods_and_checks": ["r²SCAN forms and saddles in the DFT code, from a learned potential's search, with the other methods as single points on those structures, scaled to their own lattices. They're at 0 K, with one defect in a small periodic cell. Each migration barrier counts from the lowest state in its own cell, so a boundary that binds the mover can have a higher one than the crystal and still carry more. A migration barrier leaves out the cost of forming the defect. Antisites weren't sought beside a guest, while one of the host's own defects stands for any small group that was found with that atom less or more. Too few measurements could be compared to pass or fail our migration barriers in conducting compounds. The mean error of r²SCAN was 1.56 eV for 3 loosely measured activation energies of guests in films of TiN (205% of their size, with all of ours too high). Such measurements disagree widely, and a film may have open gaps between its grains. "], "members": [{"member": "(011) twin boundary", "note": "For W in place of Si, with one Si vacancy, at the boundary: its route along [100] passes a form with an atom on another element's site, and such routes weren't sought systematically. ", "r²SCAN": -0.65, "PBEsol": -0.74, "RPBE": -0.58}, {"member": "(101) twin boundary", "note": "For W in place of Si, with one Si vacancy, at the boundary: its route along [010] passes a form with an atom on another element's site, and such routes weren't sought systematically.", "r²SCAN": -0.79, "PBEsol": -0.62, "RPBE": -0.63}, {"member": "(110) twin boundary", "note": "For W in place of Si, with one Si vacancy, at the boundary: its route along [001] passes a form with an atom on another element's site, and such routes weren't sought systematically. For W in place of Si, with one Si vacancy, at the boundary: its highest hop along [001] moves 3 atoms at once, by 7.3 Å in all, in a cell only 8.3 Å wide, so its barrier may depend on that width.", "r²SCAN": -1.83, "PBEsol": -1.8, "RPBE": -1.65}], "agreement": {"margin": 0.05, "all methods": {"on_each_member's_sign": {"agree": 3, "disagree": 0}, "on_each_pair's_order": {"agree": 2, "disagree": 1}}, "PBEsol against r²SCAN": {"on_each_member's_sign": {"agree": 3, "disagree": 0}, "on_each_pair's_order": {"agree": 2, "disagree": 1}, "mean_difference": 0.0367, "mean_absolute_difference_as_percent_of_the_mean_size": 8.9, "mean_absolute_difference_in_changes_between_members_as_percent_of_their_mean_size": 22.0}, "RPBE against r²SCAN": {"on_each_member's_sign": {"agree": 3, "disagree": 0}, "on_each_pair's_order": {"agree": 2, "disagree": 0, "too_close_to_tell": 1}, "mean_difference": 0.137, "mean_absolute_difference_as_percent_of_the_mean_size": 12.5, "mean_absolute_difference_in_changes_between_members_as_percent_of_their_mean_size": 9.3}}}, {"quantity": "migration barrier in the easiest direction less the perfect crystal's, in eV", "methods_and_checks": ["r²SCAN forms and saddles in the DFT code, from a learned potential's search, with the other methods as single points on those structures, scaled to their own lattices. They're at 0 K, with one defect in a small periodic cell. Each migration barrier counts from the lowest state in its own cell, so a boundary that binds the mover can have a higher one than the crystal and still carry more. A migration barrier leaves out the cost of forming the defect. Antisites weren't sought beside a guest, while one of the host's own defects stands for any small group that was found with that atom less or more. Too few measurements could be compared to pass or fail our migration barriers in conducting compounds. The mean error of r²SCAN was 1.56 eV for 3 loosely measured activation energies of guests in films of TiN (205% of their size, with all of ours too high). Such measurements disagree widely, and a film may have open gaps between its grains."], "members": [{"member": "(011) twin boundary", "note": "For W in place of Si, with one Si vacancy, at the boundary: its route along [100] passes a form with an atom on another element's site, and such routes weren't sought systematically. ", "r²SCAN": 0.51, "PBEsol": 0.5, "RPBE": 0.44}, {"member": "(101) twin boundary", "note": "For W in place of Si, with one Si vacancy, at the boundary: its route along [010] passes a form with an atom on another element's site, and such routes weren't sought systematically.", "r²SCAN": 0.34, "PBEsol": 0.24, "RPBE": 0.17}, {"member": "(110) twin boundary", "note": "For W in place of Si, with one Si vacancy, at the boundary: its route along [001] passes a form with an atom on another element's site, and such routes weren't sought systematically. For W in place of Si, with one Si vacancy, at the boundary: its highest hop along [001] moves 3 atoms at once, by 7.3 Å in all, in a cell only 8.3 Å wide, so its barrier may depend on that width.", "r²SCAN": 0.33, "PBEsol": 0.21, "RPBE": 0.26}], "agreement": {"margin": 0.05, "all methods": {"on_each_member's_sign": {"agree": 3, "disagree": 0}, "on_each_pair's_order": {"agree": 2, "disagree": 0, "too_close_to_tell": 1}}, "PBEsol against r²SCAN": {"on_each_member's_sign": {"agree": 3, "disagree": 0}, "on_each_pair's_order": {"agree": 2, "disagree": 0, "too_close_to_tell": 1}, "mean_difference": -0.0767, "mean_absolute_difference_as_percent_of_the_mean_size": 19.5, "mean_absolute_difference_in_changes_between_members_as_percent_of_their_mean_size": 61.1}, "RPBE against r²SCAN": {"on_each_member's_sign": {"agree": 3, "disagree": 0}, "on_each_pair's_order": {"agree": 2, "disagree": 0, "too_close_to_tell": 1}, "mean_difference": -0.103, "mean_absolute_difference_as_percent_of_the_mean_size": 26.3, "mean_absolute_difference_in_changes_between_members_as_percent_of_their_mean_size": 55.6}}}, {"quantity": "activation energy of that mover's dilute flux in the easiest direction less the perfect crystal's, in eV (with the segregation energy counted)", "methods_and_checks": ["r²SCAN forms and saddles in the DFT code, from a learned potential's search, with the other methods as single points on those structures, scaled to their own lattices. They're at 0 K, with one defect in a small periodic cell. Each migration barrier counts from the lowest state in its own cell, so a boundary that binds the mover can have a higher one than the crystal and still carry more. A migration barrier leaves out the cost of forming the defect. Antisites weren't sought beside a guest, while one of the host's own defects stands for any small group that was found with that atom less or more. Too few measurements could be compared to pass or fail our migration barriers in conducting compounds. The mean error of r²SCAN was 1.56 eV for 3 loosely measured activation energies of guests in films of TiN (205% of their size, with all of ours too high). Such measurements disagree widely, and a film may have open gaps between its grains. "], "members": [{"member": "(011) twin boundary", "note": "For W in place of Si, with one Si vacancy, at the boundary: its route along [100] passes a form with an atom on another element's site, and such routes weren't sought systematically. ", "r²SCAN": -0.14, "PBEsol": -0.24, "RPBE": -0.15}, {"member": "(101) twin boundary", "note": "For W in place of Si, with one Si vacancy, at the boundary: its route along [010] passes a form with an atom on another element's site, and such routes weren't sought systematically.", "r²SCAN": -0.46, "PBEsol": -0.37, "RPBE": -0.46}, {"member": "(110) twin boundary", "note": "For W in place of Si, with one Si vacancy, at the boundary: its route along [001] passes a form with an atom on another element's site, and such routes weren't sought systematically. For W in place of Si, with one Si vacancy, at the boundary: its highest hop along [001] moves 3 atoms at once, by 7.3 Å in all, in a cell only 8.3 Å wide, so its barrier may depend on that width.", "r²SCAN": -1.5, "PBEsol": -1.59, "RPBE": -1.4}], "agreement": {"margin": 0.05, "all methods": {"on_each_member's_sign": {"agree": 3, "disagree": 0}, "on_each_pair's_order": {"agree": 3, "disagree": 0}}, "PBEsol against r²SCAN": {"on_each_member's_sign": {"agree": 3, "disagree": 0}, "on_each_pair's_order": {"agree": 3, "disagree": 0}, "mean_difference": -0.0333, "mean_absolute_difference_as_percent_of_the_mean_size": 13.3, "mean_absolute_difference_in_changes_between_members_as_percent_of_their_mean_size": 14.0}, "RPBE against r²SCAN": {"on_each_member's_sign": {"agree": 3, "disagree": 0}, "on_each_pair's_order": {"agree": 3, "disagree": 0}, "mean_difference": 0.03, "mean_absolute_difference_as_percent_of_the_mean_size": 5.2, "mean_absolute_difference_in_changes_between_members_as_percent_of_their_mean_size": 8.1}}}]}